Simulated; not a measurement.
{"reaction": "HfF4 + PH3 → Hf(PH2)F3 + HF", "what": "Protolysis in the gas: the PH2 of PH3 takes the place of F on Hf, and that leaves with its H.", "about": "One reaction of two uncharged molecules in the gas. The first is a precursor for atomic layer or chemical vapour deposition, a fragment of one or the product of its earlier exchanges, and the other a co-reactant, etchant, by-product or radical that it may meet. Such reactions run where doses overlap, and are only analogues of those on a surface. The reaction was listed by rule, so the same pair may react faster in another way, and its molecules may never have been made. Each is taken as a monomer, though some, such as BH3 and many of Al's, dimerise. Formulas show which atoms are joined, and no multiple bonds.", "method": {"program": "PySCF 2.15.1, in Gaussian basis sets with density fitting. Elements beyond Kr have scalar-relativistic core potentials, and lighter ones no relativity.", "search": "The learned potential OrbMol-v2 searched each molecule's shapes, conformers and spins. It sought the path from random guesses with the bonds half made, and by drawing the free molecules together, and followed each saddle down on both sides. Isomers of one complex are taken to interconvert freely.", "structures": "The lowest few forms of each molecule and the lowest path's saddles were relaxed in ωB97X-D3(BJ), in def2-TZVP with def2-SVP on C and H. So were that path's intermediates, and the reactants' complex and the deepest one where the potential binds them by over 34 kJ/mol, in one whole spin. That functional also gave the harmonic vibrations (by finite differences), the dipoles, the Mayer bond orders and the Hirshfeld charges, whose free atoms are spherical, spin-restricted Hartree–Fock ones.", "energies": "Single points on those structures in def2-TZVPD, with no counterpoise correction. ωB97M-V is the main method, and each molecule has the spin that is lowest in it. Open shells are unrestricted, and so is a singlet saddle, pair's complex or molecule with a partly filled d shell, where ωB97X-D3(BJ) finds that lower. Those states were tested for stability only in that functional, from which the others start. The d⁰ molecules of Cr, Ru and Os were tested too, unless a doubt says otherwise, but are taken as open shells only where all four functionals prefer that by 8 kJ/mol or more, since exact exchange favours it. Other singlet molecules are restricted and untested. r²SCAN has no exact exchange, and usually puts barriers too low. Spin–orbit coupling is left out, but for the levels of free O, OH and halogen atoms, which are from separate first-order PBE0 runs in our DFT code.", "CCSD(T)": "On restricted Hartree–Fock orbitals with a frozen core, in def2-TZVPP, plus MP2's change on going to def2-QZVPP. It isn't extrapolated to a complete basis. Transition metals' outer s and p shells, and the d shells of Ga to Br and In to I, are correlated in these valence bases with no counterpoise correction, which overbinds their saddles and complexes (by up to 26 kJ/mol, or 39%, in a few tests in MP2).", "thermal_terms": "Ideal gases at 1 bar, of rigid rotors with unscaled harmonic vibrations, each in one conformer. The entropy of modes under about 100 cm⁻¹ is damped by Grimme's formula. All the methods share these terms.", "rates": "Transition-state theory from the free reactants over each saddle, with Eckart's tunnelling. That is in series with their meeting, as hard spheres 5 Å across, and with the products' parting, by detailed balance with such a meeting (or for a single product, with its falling apart at kT/h). They're forward rates, in the limit of high pressure, with any complex in a steady state. An error of 10 kJ/mol changes one eightfold at 300 °C. The shared entropies' error can be tenfold too, and isn't in the spread."}, "known_errors": ["Against measurements on small molecules, ωB97M-V missed three of our five marks. Its reaction enthalpies are off by 7 kJ/mol on average (8%) in 27 cases with no transition metal, which passed, and by 20 (24%) in 14 with one, which missed. Its 16 rates of abstraction are off threefold on average, which passed. Its 12 other rates are off twentyfold, and their changes between like cases by 106%, which missed. The worst are its only two of transition metals: Ti(NMe2)4 with NH3 is ten million times too slow, for no known reason, and Fe(CO)4 with H2, which changes spin, 20,000 times too fast. Its 20 activation energies are off by 7 kJ/mol (42%), which missed. In that order CCSD(T), which lacks that Ti case, is off by 6%, 16%, elevenfold, eightfold and 21%. Four more cases have no calculated rate. Nearly all the rates are of silanes and germanes, and none is of Mo, W, Ru, Rh or Ir, nor of an exchange between centres, a silylation, an addition to an oxo or a transfer of O.", "In 47 random cases with a rate, most of them small, a separate search from other random starts gave one over ten times higher in 1 (2%), by 300,000 times, and over ten times lower in 2.", "DFT refines only the potential's lowest saddle for a stage, unless that fails. "], "molecules": {"HfF4": {"spin": "singlet", "reacting_bonds": ["Hf–F 1.90 Å, order 0.98"], "charges_e": ["Hf +1.07"], "dipole_D": 0.01, "symmetry_number": 12}, "PH3": {"spin": "singlet", "reacting_bonds": ["H–P 1.42 Å, order 0.98"], "dipole_D": 0.72, "symmetry_number": 3}, "Hf(PH2)F3": {"spin": "singlet", "reacting_bonds": ["Hf–P 2.57 Å, order 1.04"], "charges_e": ["Hf +0.90"], "dipole_D": 0.46, "symmetry_number": 1}, "HF": {"spin": "singlet", "reacting_bonds": ["H–F 0.93 Å, order 0.97"], "dipole_D": 1.9, "symmetry_number": 1}}, "reaction_enthalpy_at_298_K_kJ_mol": {"ωB97M-V": 167.2, "PW6B95-D3(BJ)": 163.0, "PBE0-D3(BJ)": 155.0, "r²SCAN-D4": 167.7, "CCSD(T)": 164.2, "range": "12.7 kJ/mol, 8% of their mean size", "signs": "agree"}, "of_which_zero_point_kJ_mol": -1.1, "reaction_entropy_at_298_K_J_mol_K": 20.3, "ωB97M-V_reaction_free_energy_at_1_bar_kJ_mol": {"100 °C": 159.8, "200 °C": 157.9, "300 °C": 155.9, "400 °C": 153.7}, "paths": [{"whole_spin": "singlet", "tries": 192, "path": "The lowest found. A lower one may exist.", "stages": [{"saddle_between": "the reactants' complex and the products' complex, by descents in DFT", "imaginary_mode_cm-1": "428i", "enthalpy_over_the_free_reactants_at_298_K_kJ_mol": {"ωB97M-V": 137.6, "PW6B95-D3(BJ)": 137.0, "PBE0-D3(BJ)": 124.4, "r²SCAN-D4": 123.2, "CCSD(T)": 140.2, "range": "17.0 kJ/mol, 13% of their mean size", "signs": "agree"}, "of_which_zero_point_kJ_mol": -0.4, "entropy_at_298_K_J_mol_K": -135.9, "parting": ["Hf–F 2.21 Å, order 0.40", "H–P 1.82 Å, order 0.35"], "forming": ["Hf–P 2.74 Å, order 0.69", "H–F 1.09 Å, order 0.55"], "charge_on_the_first_reactants_atoms_e": -0.1, "structure_Å": "Hf 0.00 0.00 0.00; F 0.66 0.22 1.77; F -1.34 -1.32 -0.22; F 1.49 -0.85 -0.84; F -1.58 1.49 0.44; P 0.12 2.09 -1.77; H 0.12 0.90 -2.55; H -1.09 1.94 -0.42; H 1.44 1.91 -1.26"}], "lowest_complexes_found": [{"what": "the reactants' complex", "enthalpy_over_the_free_reactants_at_298_K_kJ_mol": {"ωB97M-V": -39.1, "PW6B95-D3(BJ)": -39.5, "PBE0-D3(BJ)": -41.4, "r²SCAN-D4": -40.5, "range": "2.3 kJ/mol, 6% of their mean size", "signs": "agree"}, "entropy_at_298_K_J_mol_K": -126.3, "parting": ["Hf–F 1.92 Å, order 0.93", "H–P 1.41 Å, order 0.97"], "forming": ["Hf–P 2.87 Å, order 0.32", "H–F 3.56 Å, order 0.00"], "charge_on_the_first_reactants_atoms_e": -0.26}]}], "rates": {"°C": [100, 200, 300, 400], "log10_rate_constant_cm3_per_molecule_and_s": {"ωB97M-V": [-32.8, -28.6, -25.8, -23.8], "PW6B95-D3(BJ)": [-32.7, -28.5, -25.7, -23.7], "PBE0-D3(BJ)": [-31.0, -27.1, -24.6, -22.7], "r²SCAN-D4": [-31.8, -27.2, -24.5, -22.7], "CCSD(T)": [-33.2, -28.8, -26.0, -24.0], "range": [2.2, 1.7, 1.5, 1.3]}, "ωB97M-V_log10_chance_per_collision": [-23.4, -19.2, -16.5, -14.5], "ωB97M-V_limited_at_300_°C_by": "a saddle", "ωB97M-V_tunnelling_factor_at_the_highest_saddle": [1.0, 1.0, 1.0, 1.0]}, "run_times": ["search over shapes, conformers and spins, with the learned potential OrbMol-v2, 4 runs (2 to 7 atoms): 12 to 17 s each on 4 vCPUs (AMD EPYC, Intel Xeon).", "ωB97X-D3(BJ) relaxations and vibrations, and single points in four functionals, in PySCF, 2 runs (5 to 7 atoms): 80 to 139 s each on 8 vCPUs (AMD EPYC).", "ωB97X-D3(BJ) relaxations and vibrations, and single points in four functionals, in PySCF, 2 runs (2 to 4 atoms): 10 to 21 s each on 4 vCPUs (AMD EPYC).", "search for a reaction's path, with the learned potential OrbMol-v2, 2 runs (9 atoms): 114 to 262 s each on 16 vCPUs (AMD EPYC, Intel Xeon).", "ωB97X-D3(BJ) saddle search and vibrations, and single points in four functionals, in PySCF (9 atoms): 735 s on 8 vCPUs (AMD EPYC).", "ωB97X-D3(BJ) relaxation of a complex, its vibrations, and single points in four functionals, in PySCF (9 atoms): 246 s on 8 vCPUs (AMD EPYC).", "CCSD(T) in a triple-zeta basis, and MP2 in that and a quadruple-zeta one, in PySCF (9 atoms): 1,142 s on 16 vCPUs (AMD EPYC).", "CCSD(T) in a triple-zeta basis, and MP2 in that and a quadruple-zeta one, in PySCF, 2 runs (5 to 7 atoms): 209 to 381 s each on 8 vCPUs (AMD EPYC).", "CCSD(T) in a triple-zeta basis, and MP2 in that and a quadruple-zeta one, in PySCF, 2 runs (2 to 4 atoms): 4 to 7 s each on 4 vCPUs (AMD EPYC)."]}